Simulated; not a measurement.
{"formula": "BaTi10S16", "space_group": "P-1", "property": "magnetic ground state among collinear orders", "method": {"name": "r²SCAN", "program": "dft", "known_error": "On metals with no moment on V to Ni or in an f shell in our tests, it told rightly whether a magnet has a net moment or is an antiferromagnet in 4 of 7, gave moments to 7 of 18 that have no magnetic order, and made weak magnets' moments several times too large. Its competing phases and elements may have used any of our builds. Put on one zero, their energies agreed within 0.13 meV per atom in nine of ten, but about one magnetic run in fifty ended in another state."}, "notes": ["The moments are spins alone, and a site's is that within a sphere whose radius is about 0.4 of its atom's shortest bond.", "A label such as Ti2 counts that element's sites, in the structure's order.", "Without a U, r²SCAN can turn an insulating sulfide or selenide with moments into a metal, as r²SCAN did GaV₄S₈ in our tests, though most such metals had no gap in HSE06 either.", "r²SCAN can give a metal moments that are too large, or that the real one lacks, and can choose the wrong order."], "caution": "Some of these results are doubtful; see the notes after them.", "structure": {"cell": {"a": 6.866, "b": 9.052, "c": 9.523, "alpha": 99.36, "beta": 111.12, "gamma": 100.95}, "sites": [["Ba", "1a", 0, 0, 0], ["Ti", "1b", 0, 0, 0.5], ["Ti", "1f", 0.5, 0, 0.5], ["Ti", "2i", 0.0291, 0.4155, 0.851], ["Ti", "2i", 0.1724, 0.6727, 0.5089], ["Ti", "2i", 0.3264, 0.3255, 0.4913], ["Ti", "2i", 0.4714, 0.588, 0.1491], ["S", "2i", 0.0431, 0.8248, 0.674], ["S", "2i", 0.1299, 0.8477, 0.336], ["S", "2i", 0.1705, 0.6778, 0.0032], ["S", "2i", 0.205, 0.4831, 0.6683], ["S", "2i", 0.2954, 0.517, 0.3319], ["S", "2i", 0.329, 0.3244, 0.9976], ["S", "2i", 0.3694, 0.152, 0.6629], ["S", "2i", 0.4567, 0.1753, 0.3263]], "relaxed_in": "r²SCAN", "starting_structure": "a guess, made by putting other elements into another crystal's structure, and relaxing or resizing it with learned potentials"}, "values": {"magnetic_order": "antiferromagnetic", "kind_of_order_is_decided_in_this_method": false, "net_moment_μB_per_formula_unit": 0.0, "site_moments_μB": {"Ti2": [0.04, -0.04], "Ti3": [0.57, -0.57], "Ti4": [0.26, -0.26], "Ti5": [0.21, -0.21], "Ti6": [0.58, -0.58]}, "list_of_orders": [{"order": "the ground state's order (spins opposed in all of the Ti5–Ti6 pairs at 3.09 Å, all of the Ti3–Ti4 pairs at 3.09 Å, none of the Ti3–Ti3 pairs at 3.19 Å, none of the Ti3–Ti5 pairs at 4.58 Å, none of the Ti4–Ti6 pairs at 4.59 Å, all of the Ti3–Ti5 pairs at 4.62 Å and all of the Ti4–Ti6 pairs at 4.62 Å)", "energy_meV_per_magnetic_atom": -3.5}, {"order": "parallel spins (0.2 to 0.6 μB on only half of the Ti)", "energy_meV_per_magnetic_atom": 0}, {"order": "spins opposed in all of the Ti3–Ti4 pairs at 3.09 Å, none of the Ti3–Ti3 pairs at 3.19 Å, none of the Ti4–Ti6 pairs at 4.59 Å and all at 4.62 Å (0.2 to 0.6 μB on only 3/5 of the Ti)", "energy_meV_per_magnetic_atom": 6.4}]}, "ground_state": {"method": "r²SCAN", "program": "dft", "energy_above_hull_meV_per_atom": 0}, "notes_on_the_results": {"notes": ["By their coarse meshes of k-points, the list's energies can be several meV off.", "The magnetic order is undecided, since the lowest states are too close to rank with confidence. One of them has a net moment of 3.1 μB per formula unit, and the values are for another. Spins are parallel out to 6.87 Å, and opposed in all of the Ti3–Ti3 pairs at 6.99 Å and in all of the Ti3–Ti6 pairs at 7.00 Å. That leaves out the Ti atoms with smaller moments. The spins form (011) layers 2.6 to 2.9 Å apart, two up and two down.", "This is the lowest state found from 33 collinear starts. The list's distances and energies, per magnetic atom, are from rougher runs with fewer k-points, on the structure relaxed from parallel spins. With the full k-points, and relaxed only where that promised a gain, this state lies 3.4 meV per magnetic atom below parallel spins. Relaxing this order promised next to no gain, so its structure is the one to which the parallel start relaxed. The list leaves out further states, from +8.2 up. The atoms that count as magnetic here are 2/5 of the Ti."]}}